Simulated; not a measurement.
{"film": "amorphous In–Sn–Zn oxide (In:Sn:Zn = 1:1:1)", "defect": "an oxygen vacancy", "series": "Oxygen vacancies in amorphous In–Sn–Zn oxide (In:Sn:Zn = 1:1:1), from site to site", "method": "Plane-wave PAW DFT in our DFT code, at the one k-point (¼, ¼, ¼) and at the film's own fixed lattice. r²SCAN found the structures, with the middle of a smooth cutoff at 330 eV in the searches and then at 540 eV. HSE06, DD-PBE0 and HISS are single points at those structures, at 510 eV. DD-PBE0 has 1/ε∞ = 0.256 of exact exchange, by the film's calculated ε∞, and HISS is a double range-separated hybrid. An even number of electrons was relaxed without spin, and then tested for a lower magnetic state in r²SCAN, but in the hybrids only at saddles with a narrow gap. \"HSE06, relaxed\" is no single point, but has each structure converged again in HSE06. At each charge DFT relaxed starting structures about the site, and for a full shell that stayed there a learned potential proposed more. The lowest form at the site was taken, which needn't be the lowest in the cell. Where hops were searched, it then settled, step by step, into any lower minimum that it reaches with its electrons kept, either over less than 0.2 eV or, if that minimum is no hop away, by a way no higher than its lowest hop. Values are for the settled form unless they say otherwise. A vacancy lies at that O site of the perfect film which is left over when all O are matched to those by the least movement, so it can move while trapped electrons stay on some of the same metals. An ionised one often settles at another site, and its main level then includes that move. Annealing, which wasn't done, would let an ionised one find lower sites and the glass close up further about it, and so raise its levels. Where no other start held two electrons, some moved metals or an O by 1 to 3 Å to make room for them, and how fast such a form arises is unknown. A hop moves an O or H by over 1.5 Å to another site, or changes what an H is bonded to. It keeps any trapped electrons at every minimum and saddle on its way, and in r²SCAN has a barrier back of at least 0.15 eV. Its barrier is r²SCAN's highest saddle over the start, with no zero-point energy or correction for images. Where it has several, those within 0.1 eV of that one were tested too, and some lower ones, as where its prefactor is large. Its rate adds the waiting time over any of them that lengthens the wait by a quarter or more in some method. An untested one may still be the slowest. A rate is along that one way, and counts no time in any minimum but the start. A hop's end may fall further. A single hop may be undone, so these aren't the activation energies of diffusion. Climbing-image nudged elastic bands (NEBs) ran towards the likeliest neighbouring minima. A saddle was sought at each hump, and any that converged was relaxed down both sides, until saddles, or NEBs with no hump, joined the two ends, or a few rounds had run. The lowest hops found are given, with each sort of end in turn. Rates are from harmonic transition-state theory with quantum modes and no thermal expansion, times Skodje and Truhlar's tunnelling factor for a parabolic barrier. A prefactor is one saddle's rate divided by exp(−barrier/kT), so it includes the zero-point energy, which the barrier leaves out. Every method's rate has r²SCAN's prefactor, in which any other mode within 15 cm⁻¹ of zero counts as 15. The modes are the whole cell's, at the lower cutoff. Structures and charges are r²SCAN's. A metal counts as bonded to O and to H within 2.65 and 2.45 Å for In, 2.6 and 2.35 Å for Sn and 2.5 and 2.25 Å for Zn. A bond to O is broken or made if it passes that by 0.15 Å on both sides. Coordinates are in Å from the O, the vacant site, the H or the middle of two H.", "film's_making": "The film is modelled by 6 cubic and periodic cells of 150 atoms, with no surface and no hydrogen of their own. They're fully oxidised (In at +3, Sn at +4, Zn at +2), so no cation dopes them, and they have no carriers. A learned potential cooled each from a melt, at 30 K/ps from 1,900 to 700 K, at no pressure. Its cations began mixed at random, and cells so small can't show whether they would separate. 1 more of this film's cells was dropped for beginning to crystallise. r²SCAN relaxed the cells to zero pressure, though a cube keeps a shear stress, mostly of 1 to 2 GPa, and aged them: it put a vacancy (neutral, and +2) or a proton at each O, or a hydride beside each metal atom, relaxed, undid that and relaxed again, and kept forms that were over 0.04 eV lower with no O–O or metal–metal bond. A wider search can still find lower ones. A sputtered or ALD film isn't made so, and its structure may differ.", "known_errors": "A random sample of defects was repeated, across some tens of amorphous oxides of In or Sn with various other cations. At the same structures, 55 r²SCAN barriers differed in VASP by 0.04 eV (root mean square; 5% of their mean). Against the RPA at the same structures, 227 barriers differed by 14% of their mean in r²SCAN, 8% in HSE06, 7% in DD-PBE0 and 18% in HISS (root mean squares). On average r²SCAN's were 7% lower, and HISS's 7% higher. The following tests are of the same methods in amorphous In–Ga–Zn oxides, and not in this film. At 34 sites r²SCAN's search was repeated with twice the effort and another seed. Of their 50 lowest barriers, 37 stayed within 0.05 eV. The rest moved by a median of 24%, and three several-fold, mostly as the defect began in another form. At the full cutoff and with opposite finite differences, 12 hops' r²SCAN prefactors moved by 0.08 of a decade (root mean square; 20%), but the harmonic approximation itself wasn't tested. Converged again in cells eight times as large, in r²SCAN at the lower cutoff, 61 barriers moved by 0.10 eV (root mean square; 12% of their mean), and most where the defect rearranges the film widely. Nine more had saddles whose filled level lay over r²SCAN's conduction edge or within 0.3 eV of it, and at least four of those ionised. Even with their electrons kept at the defect, the nine fell by 25% on average (17% in HSE06 at those structures), and two by over 75%. ", "lab_check": "Nothing that this method gives for defects in this film has been checked against measurements. Against six measured amorphous oxides with Sn or Mg, HSE06's gaps were on average 31% too narrow, and HISS's and DD-PBE0's 12 and 15% off (root mean squares). What follows is of the same method in oxides of In, Ga and Zn alone. We found no measured barrier or rate that is known to be this defect's, so these values are unchecked. Models of films' anneals and transistors' drift that were built on like calculations have missed their tests against measurements.", "cell": {"atoms": "In20 Sn20 Zn20 O90", "side_Å": 12.32, "film's_density_g/cm³": 6.49}, "site": "cell 4, site 146 (In3Sn), an O that was chosen at random, apart from its cell's others", "charges": [{"charge": "+2", "start": {"vacant_O_site_in_the_perfect_film,_which_isn't_the_chosen_one": {"its_metals_(and_how_many_O_each_has)": "Zn at 1.90 Å (4 O), Zn at 2.00 Å (5 O), Zn at 2.06 Å (4 O), In at 2.15 Å (6 O)", "Bader_charge_e": -1.26, "electron's_potential_energy_over_the_mean_at_O_eV": 0.4}}, "search": "21 relaxations at neighbouring places, 43 NEBs and 38 saddles", "hops": [{"hop": "the vacancy moves", "saddles_on_the_way": 2, "at_the_highest": "a rearrangement on the way", "film's_change": {"furthest_move": "O by 1.55 Å", "move_over_0.5_Å": "2 O and 1 Zn", "bonds_broken": "1 In–O and 2 Zn–O", "bonds_made": "1 In–O, 1 Sn–O and 4 Zn–O"}, "saddle": {"its_unstable_mode_moves_most": "O", "moving_O's_metals": "Zn at 1.88 Å (4 O), In at 2.06 Å (5 O), Zn at 2.36 Å (5 O)", "atoms_within_3.5_Å_of_the_moving_O_xyz": "O 0.00 0.00 0.00; Zn -0.32 -1.54 -1.03; In -1.23 1.16 1.17; Zn 0.33 1.96 -1.28; O 0.33 2.48 0.94; In 0.28 -2.11 1.98; Zn -2.40 0.69 -1.64; O -1.73 2.31 -0.86; O -2.35 -1.37 -1.44; O 0.16 -3.12 0.07; Zn -2.83 -1.45 0.53; O -1.76 -1.86 2.02; O 0.56 -1.72 -2.75; O 1.41 1.22 -2.83; O -3.20 0.54 0.96; In 2.26 2.11 1.56", "imaginary_wavenumber_cm⁻¹": 140}, "end": {"metals_about_the_emptied_site": "In3Sn"}, "end_over_the_start_eV": {"r²SCAN": 0.34, "HSE06": 0.36, "DD-PBE0": 0.36, "HISS": 0.41, "HSE06, relaxed": 0.36}, "barrier_eV": {"r²SCAN": 0.53, "HSE06": 0.53, "DD-PBE0": 0.53, "HISS": 0.56, "HSE06, relaxed": 0.53}, "barrier's_range_across_methods": {"eV": 0.04, "percent_of_their_mean": 7}, "zero-point_change_eV": -0.02, "other_saddles_that_slow_it": [{"over_r²SCAN's_highest_eV": {"r²SCAN": -0.04, "HSE06": -0.02, "DD-PBE0": -0.02, "HISS": 0.01}, "imaginary_wavenumber_cm⁻¹": 43, "zero-point_change_eV": -0.03, "prefactor_THz": {"100 °C": 9.5, "250 °C": 8.8, "400 °C": 8.5}}], "rates": {"100 °C": {"prefactor_THz": 5.0, "log10_of_the_rate_per_second": {"r²SCAN": 5.5, "HSE06": 5.4, "DD-PBE0": 5.4, "HISS": 4.8, "HSE06, relaxed": 5.4}, "range_in_decades": 0.7}, "250 °C": {"prefactor_THz": 4.9, "log10_of_the_rate_per_second": {"r²SCAN": 7.5, "HSE06": 7.5, "DD-PBE0": 7.4, "HISS": 7.0, "HSE06, relaxed": 7.5}, "range_in_decades": 0.5}, "400 °C": {"prefactor_THz": 4.9, "log10_of_the_rate_per_second": {"r²SCAN": 8.6, "HSE06": 8.6, "DD-PBE0": 8.6, "HISS": 8.2, "HSE06, relaxed": 8.6}, "range_in_decades": 0.4}}, "notes": ["Its rates count the other saddle given too, while the barrier and the prefactor beside them are those of r²SCAN's highest alone. A height over it is from single points at both saddles, as the search left them, with spin tested only at a narrow gap. Relaxed HSE06 takes HSE06's."]}, {"hop": "the vacancy moves", "saddles_on_the_way": 2, "film's_change": {"furthest_move": "O by 1.61 Å", "move_over_0.5_Å": "6 O, 1 Sn, 3 Zn and 2 In", "bonds_broken": "3 Sn–O and 2 Zn–O", "bonds_made": "3 In–O, 4 Sn–O and 1 Zn–O"}, "saddle": {"its_unstable_mode_moves_most": "O", "moving_O's_metals": "Zn at 1.91 Å (4 O), Zn at 1.95 Å (4 O), Zn at 1.95 Å (4 O)", "atoms_within_3.5_Å_of_the_moving_O_xyz": "O 0.00 0.00 0.00; Zn -0.85 -0.85 1.49; Zn 1.89 -0.46 0.12; Zn -0.82 1.77 -0.04; O -1.27 1.55 2.00; In 0.78 1.42 2.49; O -2.34 1.46 -1.28; O 2.40 -0.84 -1.73; O 2.50 0.47 1.81; O 0.56 1.64 -2.62; O 0.25 -0.90 3.03; O -2.62 -1.47 1.06; O 2.09 -2.31 1.00; Sn -1.70 -1.91 -2.09; O -1.15 -3.12 -0.59; O -0.06 3.48 -0.34", "imaginary_wavenumber_cm⁻¹": 58}, "end": {"metals_about_the_emptied_site": "SnZn3"}, "end_over_the_start_eV": {"r²SCAN": 0.42, "HSE06": 0.32, "DD-PBE0": 0.32, "HISS": 0.22, "HSE06, relaxed": 0.3}, "barrier_eV": {"r²SCAN": 0.61, "HSE06": 0.61, "DD-PBE0": 0.61, "HISS": 0.67, "HSE06, relaxed": 0.58}, "barrier's_range_across_methods": {"eV": 0.08, "percent_of_their_mean": 13}, "zero-point_change_eV": -0.02, "other_saddles_that_slow_it": [{"over_r²SCAN's_highest_eV": {"r²SCAN": -0.08, "HSE06": 0.01, "DD-PBE0": 0.01, "HISS": 0.18}, "imaginary_wavenumber_cm⁻¹": 71, "zero-point_change_eV": -0.05, "prefactor_THz": {"100 °C": 27.0, "250 °C": 22.0, "400 °C": 21.0}}], "rates": {"100 °C": {"prefactor_THz": 19.0, "log10_of_the_rate_per_second": {"r²SCAN": 5.1, "HSE06": 4.8, "DD-PBE0": 4.7, "HISS": 2.0, "HSE06, relaxed": 5.1}, "range_in_decades": 3.1}, "250 °C": {"prefactor_THz": 19.0, "log10_of_the_rate_per_second": {"r²SCAN": 7.4, "HSE06": 7.1, "DD-PBE0": 7.0, "HISS": 5.2, "HSE06, relaxed": 7.3}, "range_in_decades": 2.2}, "400 °C": {"prefactor_THz": 19.0, "log10_of_the_rate_per_second": {"r²SCAN": 8.7, "HSE06": 8.4, "DD-PBE0": 8.3, "HISS": 7.0, "HSE06, relaxed": 8.6}, "range_in_decades": 1.7}}, "notes": ["Its rates count the other saddle given too, while the barrier and the prefactor beside them are those of r²SCAN's highest alone. A height over it is from single points at both saddles, as the search left them, with spin tested only at a narrow gap. Relaxed HSE06 takes HSE06's."]}, {"hop": "the vacancy moves", "saddles_on_the_way": 3, "at_the_highest": "a rearrangement on the way", "film's_change": {"furthest_move": "O by 2.21 Å", "move_over_0.5_Å": "6 O, 1 Sn and 3 Zn", "bonds_broken": "3 Sn–O and 4 Zn–O", "bonds_made": "3 In–O, 4 Sn–O and 4 Zn–O"}, "saddle": {"its_unstable_mode_moves_most": "Sn", "moving_O's_metals": "Sn at 1.98 Å (6 O), In at 2.16 Å (5 O)", "atoms_within_3.5_Å_of_the_moving_O_xyz": "O 0.00 0.00 0.00; Sn 1.24 -0.05 -1.55; In 1.50 0.48 1.47; Zn -1.97 -1.71 -0.33; Sn -2.28 1.41 0.02; O 2.64 -0.66 0.03; O -2.13 -0.07 1.82; O -2.46 -0.03 -1.34; In 1.19 -2.52 0.29; O -1.22 2.48 1.20; O 1.25 -2.10 -1.79; O 1.11 -1.82 2.31; O -0.81 -2.99 0.65; O -0.04 0.04 -3.17; O 0.30 0.63 3.10; O 1.52 1.93 -2.05; O 2.44 2.23 0.75; In -0.88 -1.34 2.99; O -1.51 2.56 -1.68", "imaginary_wavenumber_cm⁻¹": 91}, "end": {"metals_about_the_emptied_site": "SnZn2"}, "end_over_the_start_eV": {"r²SCAN": 0.5, "HSE06": 0.49, "DD-PBE0": 0.49, "HISS": 0.51, "HSE06, relaxed": 0.48}, "barrier_eV": {"r²SCAN": 1.19, "HSE06": 1.28, "DD-PBE0": 1.29, "HISS": 1.43, "HSE06, relaxed": 1.27}, "barrier's_range_across_methods": {"eV": 0.24, "percent_of_their_mean": 19}, "zero-point_change_eV": -0.03, "rates": {"100 °C": {"prefactor_THz": 2.6, "log10_of_the_rate_per_second": {"r²SCAN": -3.7, "HSE06": -4.9, "DD-PBE0": -5.0, "HISS": -6.9, "HSE06, relaxed": -4.8}, "range_in_decades": 3.3}, "250 °C": {"prefactor_THz": 2.4, "log10_of_the_rate_per_second": {"r²SCAN": 0.9, "HSE06": 0.0, "DD-PBE0": 0.0, "HISS": -1.4, "HSE06, relaxed": 0.1}, "range_in_decades": 2.4}, "400 °C": {"prefactor_THz": 2.3, "log10_of_the_rate_per_second": {"r²SCAN": 3.4, "HSE06": 2.8, "DD-PBE0": 2.7, "HISS": 1.6, "HSE06, relaxed": 2.8}, "range_in_decades": 1.8}}}]}, {"charge": "0", "start": {"vacant_O_site_in_the_perfect_film": {"its_metals_(and_how_many_O_each_has)": "Sn at 2.05 Å (6 O), In at 2.08 Å (6 O), In at 2.24 Å (6 O), In at 2.52 Å (6 O)", "Bader_charge_e": -1.31, "electron's_potential_energy_over_the_mean_at_O_eV": 0.28}, "trapped_electrons": {"of_the_highest_filled_level": "Sn with 5 O has 19% (and gains 0.73 e)"}}, "search": "13 relaxations at neighbouring places, 15 NEBs and 13 saddles", "ionising": "It can give electrons to the conduction band. In r²SCAN the lowest such way found has its top 0.00 eV over the start. That is only an upper bound, and has no rate, since the band lies well over its true edge at this k-point.", "hops": "None with a converged saddle and its electrons trapped all the way was found within about 3.5 eV, which doesn't show that there is none.", "notes": ["The search went on past any minimum in which its electrons stayed on the same two metals, or in the same lone pair of a Sn, Sb or Ge, and counted that as its own site."]}], "note_on_the_runs": "A run of rough relaxations has up to four, with the time of all and the steps of the longest.", "run_times": ["rough r²SCAN relaxations of a search, in our DFT code, 10 runs (149 atoms): 98 to 813 s each on 4 vCPUs (AMD EPYC, Intel Xeon).", "rough r²SCAN bands, with their saddles and descents, in our DFT code, 58 runs (149 atoms): 143 to 3,443 s each on 4 vCPUs (AMD EPYC, Intel Xeon).", "r²SCAN saddle search and single point, in our DFT code, 3 runs (149 atoms): 142 to 199 s each on 8 vCPUs (AMD EPYC).", "single points in HSE06, DD-PBE0, HISS, with the search for lower states, in our DFT code, 6 runs (149 atoms): 40 to 48 s each on one H100.", "HSE06 saddle search and single point, in our DFT code, 3 runs (149 atoms): 27 to 38 s each on one H100.", "r²SCAN relaxation and single point, in our DFT code, 4 runs (149 atoms): 107 to 619 s each on 8 vCPUs (AMD EPYC, Intel Xeon).", "HSE06 relaxation and single point, in our DFT code, 3 runs (149 atoms): 24 to 25 s each on one H100.", "the whole cell's rough r²SCAN force constants, by finite differences, in our DFT code, 6 runs (149 atoms): 134 to 188 s each on one H100.", "single points in r²SCAN, HSE06, DD-PBE0, HISS, with the search for lower states, in our DFT code, 4 runs (149 atoms): 37 to 52 s each on one H100."]}